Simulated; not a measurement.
{"property": "local vibrational modes of a defect", "host": "monoclinic ZrO₂", "formula": "ZrO2", "defect": "C on a site of O paired with Y on a site of Zr", "symbol": "C_O–Y_Zr", "charge": "0", "space_group_of_the_host": "P2_1/c", "series": ["Local modes of C on a site of O paired with another defect, in monoclinic ZrO₂", "Local modes of C_O–Y_Zr in monoclinic ZrO₂, by charge", "Local modes of C_O–Y_Zr(0) across hosts"], "method": "Every value is calculated by DFT, and not measured, in the plane-wave PAW program VASP 6.6.1, and is in the meta-GGA r²SCAN unless it's under another method's name. The cell has 72 sites, on the lattice of r²SCAN in our DFT code, with one mean-value k-point, a cutoff of 500 eV and the PAW files C_GW_new, O_GW_new, Y_sv and Zr_sv_GW. Each run began with a rough one in PBEsol. The form and spin that it starts from were the lowest at this charge in HSE06, in a search of many sites, shapes and spins in our DFT code, on an earlier build, in which this charge is stable for some Fermi levels. That leaves out states whose carrier spreads into the host's bands. Such a search misses a lower form in about 4% of cases. r²SCAN relaxed that start, and moved the light atom (C#1) by ±0.02 Å along three axes. The other force constants began as the perfect supercell's in r²SCAN, with guessed springs for new bonds. Those that a local mode needs were then calculated, by further moves along it, until at least 95% of it lay along calculated moves. That analysis is by our own code. To compare methods, the screened hybrid HSE06 and the GGAs PBEsol and RPBE were each set to relax the defect in that cell, and to move it there along the highest of those modes, up to three (only the highest of a degenerate set), allowing for a small change in their shape. All keep that one lattice. Each method's own would change its values. There is no dispersion term, spin–orbit coupling, temperature or zero-point expansion of the lattice.", "lab_check": "For modes of heavier atoms, r²SCAN passed a check against 45 measured lines in semiconductors, with none in an oxide. It found no mode for one. Its harmonic values of the rest were 2.0% off on average and 9% at worst, and its changes between defects in one host were 8% off, with the right sign in 269 of the 270 that were over 3%. HSE06 was about 2% off, and PBEsol and RPBE 3 to 4% too low. Over both H and heavier atoms, 45 isotope shifts were 4.6% off. Most of the measured lines were read in abstracts, reviews and tables, and no mode in a gap of the host's bands was among them.", "known_error": "In 95 defects in oxides, nitrides and other crystals with wide gaps, a cell of about twice this size changed local modes by 0.5% on average and 2.6% at most, but for one that relaxed otherwise. A 2×2×2 k-mesh changed those of about 120 defects by 0.2% on average and 3% at most. Harder PAW files at 950 eV changed 115 defects' modes by 0.5% on average and 7% at most. Moving every atom changed three defects' by at most 0.2%. A mode near a band's edge can count as local in one cell and not in another, and one can be missed if it's weakly localised, above all in a gap, or if it lies mostly on a displaced neighbour. Under 1,000 cm⁻¹ HSE06's values, which come from its forces, are now and then rough. ", "definitions": "A local mode here lies outside the perfect crystal's phonon bands (over 1% above their top, or in a gap and 2.5% clear of them), and has at least 30% of its kinetic energy on the light atoms and their neighbours. The defect's other atoms may have modes of their own, which are given apart, and only where they were calculated and lie over 2% above the bands. The point group is that of the atoms within about 3 Å of the defect, to 0.05 Å. Modes that it makes degenerate are given as one, at their mean, since the cell's shape and its k-points can split them, and can lower the point group too. Wavenumbers are harmonic unless they're called anharmonic, and are for each element's commonest isotope. Whether a mode shows in infrared absorption or Raman scattering isn't calculated. A light atom's force constants and own wavenumbers are with every other atom held, along its three principal axes, and aren't lines of a spectrum. Its quartiles are those of the wavenumbers among which its kinetic energy along that axis is shared once all atoms move. Inside the host's bands these are rough, since they rest mostly on the perfect crystal's force constants, and are no sharp lines. A small v is a vacancy.", "notes": ["In the search this charge was stable over less than 0.15 eV of Fermi levels in HSE06, so it may not occur in equilibrium."], "structure_in_r²SCAN": {"shape": "One C lies 0.86 Å from a 3-fold site of O, with 1 O at 1.45 Å and 2 Zr at 2.16 to 2.24 Å. One Y lies on a 7-fold site of Zr, with 6 O at 2.16 to 2.36 Å. Those two atoms are 2.93 Å apart.", "point_group": "C1", "atoms_Å": {"C#1": "0.000 0.000 0.000", "O#2": "0.127 0.544 -1.334", "Zr#3": "1.307 1.713 0.181", "Zr#4": "-1.895 -1.103 0.477", "Y#5": "0.728 -0.638 2.763"}, "largest_force_left_eV/Å": 0.009}, "electrons_in_r²SCAN": {"net_spin_μB": 1, "moments_in_the_atoms'_spheres_μB": {"C#1": 0.4, "O#2": 0.06}, "least_gap_within_one_spin_at_the_k_point_eV": 1.73, "energies_of_other_net_spins_above_it_unrelaxed_eV": {"3 μB": 2.58}}, "top_of_the_host's_phonon_bands_in_r²SCAN": "806 cm⁻¹, from the force constants of a perfect cell of 144 sites. Those lack the long-range field of the longest longitudinal optical waves, which may lie higher, or in a gap. Without that field a gap among the optical bands can also close, and a mode in it then isn't listed.", "local_modes": [{"r²SCAN_wavenumber_cm⁻¹": 905, "degeneracy": 1, "lies": "12% above the host's phonon bands", "motion": "It mainly stretches O#2–C#1.", "shares_of_its_kinetic_energy": {"C#1": 0.66, "O#2": 0.3}, "moves_for_a_longest_of_1": {"C#1": "-0.39 -0.60 0.70", "O#2": "-0.02 0.19 -0.55"}, "changes_of_bonds_with_those_moves": {"C#1–O#2": 1.49, "C#1–Zr#3": 0.68, "C#1–Zr#4": -0.8}, "isotopes_in_r²SCAN": [{"change": "¹³C in place of ¹²C at C#1", "wavenumber_cm⁻¹": 882, "shift_cm⁻¹": -23.0}, {"change": "¹⁸O in place of ¹⁶O at O#2", "wavenumber_cm⁻¹": 890, "shift_cm⁻¹": -14.5}], "by_method_cm⁻¹": {"r²SCAN": 905, "HSE06": 943, "PBEsol": 931, "RPBE": 902}, "methods'_range_as_%_of_their_mean": 4.4}], "light_atoms_in_r²SCAN": [{"atom": "C#1", "neighbours_Å": {"O#2": 1.447, "Zr#3": 2.162, "Zr#4": 2.244}, "principal_axes": [{"axis": "-0.53 -0.68 0.51", "force_constant_eV/Å²": 27.2, "own_wavenumber_cm⁻¹": 786, "quartiles_cm⁻¹": [630, 900, 900]}, {"axis": "0.58 0.15 0.80", "force_constant_eV/Å²": 13.8, "own_wavenumber_cm⁻¹": 560, "quartiles_cm⁻¹": [250, 610, 690]}, {"axis": "-0.62 0.72 0.31", "force_constant_eV/Å²": 5.71, "own_wavenumber_cm⁻¹": 360, "quartiles_cm⁻¹": [270, 360, 400]}]}], "bonds_by_method_Å": {"C#1–O#2": {"r²SCAN": 1.447, "HSE06": 1.435, "PBEsol": 1.426, "RPBE": 1.445}}, "host_crystal": {"primitive_cell_Å": ["5.1534 0.0000 -0.0098", "0.0000 5.2249 0.0000", "-0.8617 0.0000 5.2606"], "supercell_matrices": {"72 sites": [[-1, 1, 1], [-1, -1, 1], [1, 0, 2]]}}, "run_times": ["r²SCAN relaxation, force constants and local modes, in VASP, in the small cell (72 atoms): 4,488 s on 16 vCPUs (AMD EPYC).", "HSE06 relaxation and displacements, in VASP, in the small cell (72 atoms): 5,255 s on 32 vCPUs (Intel Xeon).", "PBEsol relaxation and displacements, in VASP, in the small cell (72 atoms): 650 s on 16 vCPUs (AMD EPYC).", "RPBE relaxation and displacements, in VASP, in the small cell (72 atoms): 1,157 s on 16 vCPUs (AMD EPYC).", "r²SCAN single point at another spin, in VASP, in the small cell (72 atoms): 264 s on 16 vCPUs (AMD EPYC)."]}